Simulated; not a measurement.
{"what": "One H atom of 25 eV hits amorphous SiO₂ with 1.4 free OH per nm², along the normal, as an ion from a plasma would", "aimed_at": "a point 0.1 Å from the highest Si atom", "series": "Other records change one of the energy, the projectile, the angle, the aim and the surface.", "method": "Born–Oppenheimer dynamics on r²SCAN forces from plane-wave PAW DFT in VASP, at a cutoff of 400 eV, with the PAW files O_GW_new, Si_GW and H_GW, the Γ point, Gaussian smearing of 0.08 eV and no dipole correction. Our script moved the atoms by velocity Verlet, with a varying time step. The slab was relaxed in r²SCAN, to forces of 0.12 eV/Å, and starts at rest, with no thermal or zero-point motion. The H arrives as a neutral atom with 25 eV far from the surface, and stands for an ion that has been neutralised on its way in. It starts spin-polarised, and the total spin is free to change. The atoms at the slab's back are on weak springs, with friction and a mass of at least 16 daltons, so that they take up the shock as a deep solid would. Atoms over 6.8 Å to the side of the first contact have a weaker friction, which takes up what would have spread sideways, unless the projectile has touched them or they're off their sites. Spin-polarised states are tried as atoms come loose. They're also tried every 70 steps while a bond is broken. If a trial's state is lower, and the atom or group that gains the moment is loose, that gets the difference back as motion, having been pulled back by too high a state. Otherwise the difference is lost. Whatever comes clear of the slab is taken out of the cell, and its energy is corrected for the rest of its way by calculating it and the slab apart. The run ends 60 fs after the last atom had 1 eV or was on its way out, or at a limit of time or steps. It goes on for up to 510 fs after the hardest collision while a halogen, or a projectile heavier than He, is driven in and most of the energy is potential, since it may then rebound. If a bond has changed, an atom other than H is over 2 Å from its place, or the slab has gained or lost an atom, it's then relaxed with its back held, which is a sudden quench.", "surface": "The slab was cut from a glass that the learned potential PET-MAD-S 1.6 quenched from the melt, and that r²SCAN+rVV10 relaxed to zero stress. Its lower part is held, and the cut bonds there are capped with H or OH. That potential chose which silanols to condense, and annealed the top, and r²SCAN+rVV10 then chose among several forms. This is one patch of 1.5 nm² of one glass, whose sites differ from each other and from other patches'. It has strained small rings, and hollows about 5 Å deep. Its two silanols are a vicinal pair, with no hydrogen bond. One top Si is strongly flattened, and may be unusually reactive. For this impact it was repeated sideways, to 2 times the area. The cell is Si₅₈O₁₁₆H₁₆, over 290 Å², and 10.0 Å thick. Here only 38 atoms count as its back, and the rest are free.", "known_errors": "This is one trajectory, and no yield or mean. The first collision changes smoothly with the aim and the energy, but what leaves and what damage stays can change wholly with a shift of a few tenths of an Å, as a real surface's vibrations would bring. The surface is undamaged, where one under a plasma is soon disordered. The electrons stay in their ground state, so an ion's neutralisation energy and any heating of the electrons are left out. Along the part of its path that lies no more than 1 Å outside the slab, Lindhard and Scharff's formula puts the projectile's loss to them at 0.6 eV (2% of its energy), which is only a rough guide for so slow an atom, and ignores the slab's gap, which should lessen it. The usual cells' sizes and frictions were tested with the learned potential NEP89 and a ZBL repulsion, on 780 impacts of Ar at 25 to 75 eV on 13 surfaces, against cells of about 800 to 1,500 atoms, which for the amorphous ones were wider but no deeper. The projectile's fate was the same in 97%, and the energy that it kept differed by a mean 0.4% of the impact's. Where either cell lost an atom off its top, both lost as many in about 70%. The counts of broken bonds differed by 28% of their mean. This sort of impact hasn't been checked against measurements.", "depths": "Depths count down from the host's top, which is the highest atom of its own elements in the slab at rest, outside any loose molecule, and are negative above that. Bonds are judged by distance.", "first_atoms_near_the_line_of_flight_in_r²SCAN": [{"atom": "O", "depth_Å": 0.0, "off_the_line_by_Å": 1.28, "bonded_to": "1 Si and 1 H", "its_shortest_bond_Å": 0.97, "Bader_charge_e": -1.51}, {"atom": "H", "depth_Å": -0.15, "off_the_line_by_Å": 1.96, "bonded_to": "1 O", "its_shortest_bond_Å": 0.97, "Bader_charge_e": 0.72}, {"atom": "Si", "depth_Å": 0.97, "off_the_line_by_Å": 0.1, "bonded_to": "4 O", "its_shortest_bond_Å": 1.62, "Bader_charge_e": 3.21}, {"atom": "O", "depth_Å": 0.55, "off_the_line_by_Å": 1.53, "bonded_to": "2 Si", "its_shortest_bond_Å": 1.66, "Bader_charge_e": -1.6}], "outcome_in_r²SCAN": "The H is reflected, and keeps 22.03 eV (88.1% of its energy). Nothing else leaves within 80 fs. No bond is left broken or new.", "the_trajectory_in_r²SCAN": {"fs": 80, "steps": 119, "the_projectile's_greatest_depth_Å": 0.28, "its_closest_approaches_Å": {"H": 1.98, "O": 1.31, "Si": 0.71}, "what_came_clear": [{"what": "H", "through": "the top", "clear_after_fs": 10, "kinetic_energy_far_away_eV": 22.03, "degrees_from_the_normal": 19, "turned_by_degrees": 161, "cost_of_the_rest_of_its_way_when_taken_out_eV": 0.02}], "greatest_kinetic_energy_of_one_of_the_slab's_atoms_eV": {"O": {"in_the_trajectory": 1.07, "from_a_head-on_collision_of_two_free_atoms": 5.58}, "Si": {"in_the_trajectory": 2.64, "from_a_head-on_collision_of_two_free_atoms": 3.34}, "H": {"in_the_trajectory": 0.07, "from_a_head-on_collision_of_two_free_atoms": 25.0}}, "where_the_energy_is_at_the_end_eV": {"the_motion_of_all_that_left": 22.03, "the_motion_of_all_that_stayed": 1.56, "potential_energy": 1.44, "taken_up_by_friction": 0.02, "lost_by_the_total's_error": -0.06}, "some_steps": {"columns": ["fs", "the projectile's depth, Å", "its kinetic energy, eV", "its nearest atom, Å", "the slab's kinetic energy, eV", "the potential energy, eV"], "rows": [[0.1, -2.51, 25.02, "O 2.82", 0.0, -0.02], [1.0, -1.88, 24.98, "O 2.28", 0.0, 0.01], [2.0, -1.25, 24.71, "O 1.79", 0.0, 0.27], [2.9, -0.63, 23.68, "O 1.43", 0.0, 1.3], [3.9, 0.0, 16.56, "Si 0.98", 0.04, 8.33], [4.6, 0.28, 0.9, "Si 0.71", 0.6, 23.69], [5.7, -0.07, 17.31, "Si 1.12", 2.65, 5.01], [6.8, -0.67, 21.2, "O 1.69", 2.72, 1.08], [7.7, -1.26, 21.9, "O 2.08", 2.5, 0.61], [8.7, -1.86, 22.05, "O 2.57", 2.2, 0.75], [9.7, -2.46, 22.06, "O 3.11", 1.89, 1.07], [50.0, null, null, null, 1.27, 1.72]]}}, "the_hardest_collision": {"about": "The step with the greatest force on the projectile, before anything had left. Its potential energy counts from the slab at rest and the projectile far away, and is a single point in each method on r²SCAN's structures.", "fs": 4.6, "depth_Å": 0.28, "nearest_atom": "Si", "distance_Å": 0.71, "r²SCAN_force_eV_per_Å": 93.8, "the_projectile's_kinetic_energy_eV": 0.9, "potential_energy_eV": {"r²SCAN": 23.69, "r²SCAN+rVV10": 23.67, "PBEsol": 23.47, "RPBE": 23.86}, "the_methods'_spread": "0.39 eV, which is 2% of the impact's energy"}, "starting_structure": {"about": "36 atoms at and beneath the first contact, relaxed in r²SCAN. All places are in Cartesian Å, with x and y from the aim, and z from the host's top. The line of flight crosses x = y = 0 at z = -0.97.", "cell": [[11.864, 12.041, 0.0], [-12.232, 12.041, 0.0], [0.0, 0.0, 24.0]], "r²SCAN_gap_on_these_k-points_eV": 5.86, "atoms": ["H 0.15 -1.95 0.15", "O 0.62 -1.12 0.00", "O -4.28 0.32 -0.36", "H -4.22 1.28 -0.50", "O 0.68 1.37 -0.55", "O -3.68 -2.16 -0.64", "O -2.69 -4.56 -0.69", "O -1.71 -0.21 -0.81", "Si -0.09 -0.03 -0.97", "O 3.04 3.17 -1.00", "Si -3.26 -0.65 -1.16", "Si -3.99 -3.67 -1.21", "Si 1.74 2.24 -1.49", "O -1.26 5.05 -1.60", "O 0.74 3.30 -2.20", "O 2.42 1.05 -2.39", "O 0.22 -0.27 -2.58", "O -1.36 -4.80 -2.70", "Si -0.22 4.47 -2.77", "O -3.43 -0.49 -2.79", "O -4.22 -3.36 -2.79", "Si 1.68 -0.12 -3.28", "O 2.29 -1.66 -3.39", "O 2.58 -4.38 -3.60", "Si -3.84 0.62 -3.90", "O -1.13 3.86 -3.97", "O -2.63 1.71 -3.98", "Si -1.08 -4.12 -4.14", "O 0.27 -3.23 -4.16", "Si 1.88 -3.02 -4.22", "O 4.42 0.78 -4.38", "Si -2.53 3.24 -4.48", "O -2.35 -3.16 -4.55", "O 1.80 0.52 -4.79", "Si 3.24 0.75 -5.52", "O 2.34 -2.79 -5.77"]}, "run_times": ["r²SCAN relaxation in VASP, 2 runs (190 atoms): 3,736 to 6,048 s each on 32 vCPUs (Intel Xeon).", "single points of a free atom or molecule in VASP, in several spin states (r²SCAN) (1 atoms): 30 s on 16 vCPUs (AMD EPYC).", "a leg of a r²SCAN trajectory in VASP, 4 runs (191 atoms): 4,891 to 7,622 s each on 32 vCPUs (AMD EPYC, Intel Xeon).", "single points in VASP (r²SCAN, r²SCAN+rVV10, PBEsol, RPBE), 2 runs (190 to 191 atoms): 674 to 1,283 s each on 32 vCPUs (AMD EPYC).", "single points of a free atom or molecule in VASP, in several spin states (r²SCAN, r²SCAN+rVV10, PBEsol, RPBE) (1 atoms): 65 s on 16 vCPUs (AMD EPYC).", "r²SCAN single point in VASP, with Bader's charges by critic2 (190 atoms): 335 s on 32 vCPUs (AMD EPYC)."]}